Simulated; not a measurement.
{"series": "Light impurities in MoP, at Mo vacancies", "what_changes": "the guest", "about": "These values are gathered from the members' own records, and the series may have further members that aren't given here. A pair of members is compared in the methods that have both. The methods disagree on it if two put it in opposite orders, each by more than any stated margin, and it's otherwise too close to tell if one is within that margin. Signs are counted likewise. A percentage is null where the mean size is within the margin. Agreement between methods doesn't show that they're right.", "quantities": [{"quantity": "the static solution energy from the guest's element, with the removed atom going to its own pure element, in eV", "methods_and_checks": ["Calculated in VASP, in an ideal crystal, at r²SCAN's structures, which began from learned potentials' searches. The other methods are single points. We found no sound measurement for this sort of guest and host, so these values are unchecked."], "members": [{"member": "H", "note": "The guest's element is taken as H₂ gas.", "r²SCAN": 2.31, "r²SCAN+rVV10": 2.38, "PBEsol": 2.29, "RPBE": 2.28}, {"member": "B", "note": "The guest's element is taken as α-rhombohedral B.", "r²SCAN": 3.95, "r²SCAN+rVV10": 4.03, "PBEsol": 3.96, "RPBE": 3.69}, {"member": "C", "note": "The guest's element is taken as diamond, which is not its standard state.", "r²SCAN": 4.47, "r²SCAN+rVV10": 4.56, "PBEsol": 4.53, "RPBE": 4.19}, {"member": "N", "note": "The guest's element is taken as N₂ gas.", "r²SCAN": 3.93, "r²SCAN+rVV10": 3.87, "PBEsol": 3.64, "RPBE": 4.05}, {"member": "O", "note": "The guest's element is taken as O₂ gas.", "r²SCAN": 1.64, "r²SCAN+rVV10": 1.62, "PBEsol": 1.61, "RPBE": 1.85}, {"member": "F", "note": "The guest's element is taken as F₂ gas.", "r²SCAN": 0.92, "r²SCAN+rVV10": 0.94, "PBEsol": 1.36, "RPBE": 1.38}, {"member": "Cl", "note": "The guest's element is taken as Cl₂ gas.", "r²SCAN": 5.11, "r²SCAN+rVV10": 5.02, "PBEsol": 4.94, "RPBE": 5.25}], "agreement": {"margin": 0.03, "all methods": {"on_each_member's_sign": {"agree": 7, "disagree": 0}, "on_each_pair's_order": {"agree": 20, "disagree": 1}}, "r²SCAN+rVV10 against r²SCAN": {"on_each_member's_sign": {"agree": 7, "disagree": 0}, "on_each_pair's_order": {"agree": 20, "disagree": 0, "too_close_to_tell": 1}, "mean_difference": 0.0129, "mean_absolute_difference_as_percent_of_the_mean_size": 1.9, "mean_absolute_difference_in_changes_between_members_as_percent_of_their_mean_size": 4.6}, "PBEsol against r²SCAN": {"on_each_member's_sign": {"agree": 7, "disagree": 0}, "on_each_pair's_order": {"agree": 20, "disagree": 0, "too_close_to_tell": 1}, "mean_difference": 0.0, "mean_absolute_difference_as_percent_of_the_mean_size": 4.6, "mean_absolute_difference_in_changes_between_members_as_percent_of_their_mean_size": 13.5}, "RPBE against r²SCAN": {"on_each_member's_sign": {"agree": 7, "disagree": 0}, "on_each_pair's_order": {"agree": 20, "disagree": 0, "too_close_to_tell": 1}, "mean_difference": 0.0514, "mean_absolute_difference_as_percent_of_the_mean_size": 6.7, "mean_absolute_difference_in_changes_between_members_as_percent_of_their_mean_size": 16.8}}}, {"quantity": "the static binding energy of an interstitial guest to the vacancy, positive where they attract, in eV", "methods_and_checks": ["Calculated in VASP, in an ideal crystal, at r²SCAN's structures, which began from learned potentials' searches. The other methods are single points. We found no sound measurement for this sort of guest and host, so these values are unchecked."], "members": [{"member": "H", "r²SCAN": 0.5, "r²SCAN+rVV10": 0.5, "PBEsol": 0.5, "RPBE": 0.49}, {"member": "B", "r²SCAN": 0.82, "r²SCAN+rVV10": 0.82, "PBEsol": 0.75, "RPBE": 0.76}, {"member": "C", "r²SCAN": 1.76, "r²SCAN+rVV10": 1.79, "PBEsol": 1.69, "RPBE": 1.59}, {"member": "N", "r²SCAN": 0.87, "r²SCAN+rVV10": 0.99, "PBEsol": 1.26, "RPBE": 0.91}, {"member": "O", "r²SCAN": 0.89, "r²SCAN+rVV10": 0.93, "PBEsol": 1.1, "RPBE": 1.01}, {"member": "F", "r²SCAN": 1.97, "r²SCAN+rVV10": 2.0, "PBEsol": 2.17, "RPBE": 2.08}, {"member": "Cl", "r²SCAN": 3.61, "r²SCAN+rVV10": 3.69, "PBEsol": 3.71, "RPBE": 3.46}], "agreement": {"margin": 0.03, "all methods": {"on_each_member's_sign": {"agree": 7, "disagree": 0}, "on_each_pair's_order": {"agree": 20, "disagree": 1}}, "r²SCAN+rVV10 against r²SCAN": {"on_each_member's_sign": {"agree": 7, "disagree": 0}, "on_each_pair's_order": {"agree": 20, "disagree": 0, "too_close_to_tell": 1}, "mean_difference": 0.0429, "mean_absolute_difference_as_percent_of_the_mean_size": 2.9, "mean_absolute_difference_in_changes_between_members_as_percent_of_their_mean_size": 4.2}, "PBEsol against r²SCAN": {"on_each_member's_sign": {"agree": 7, "disagree": 0}, "on_each_pair's_order": {"agree": 20, "disagree": 0, "too_close_to_tell": 1}, "mean_difference": 0.109, "mean_absolute_difference_as_percent_of_the_mean_size": 10.0, "mean_absolute_difference_in_changes_between_members_as_percent_of_their_mean_size": 17.1}, "RPBE against r²SCAN": {"on_each_member's_sign": {"agree": 7, "disagree": 0}, "on_each_pair's_order": {"agree": 20, "disagree": 0, "too_close_to_tell": 1}, "mean_difference": -0.0171, "mean_absolute_difference_as_percent_of_the_mean_size": 6.3, "mean_absolute_difference_in_changes_between_members_as_percent_of_their_mean_size": 11.9}}}]}